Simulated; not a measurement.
{"formula": "Sr5Sb3F", "space_group": "I4/mcm", "property": "phonon spectrum", "method": {"name": "harmonic phonons by finite displacements in r²SCAN+rVV10", "program": "The DFT code for the forces and phonopy 4.13 for the interpolation, with our own scripts for the force constants and sums", "known_error": "In our tests of r²SCAN on insulators without moments, the highest optical frequency at Γ, without any longitudinal shift, was typically 1.3% from the measured one (91 crystals) and the entropy at 298 K 1.2% (62), with nine in ten within about 6 and 4%, but one soft polar mode was 30% too low."}, "notes": ["The force constants are from frozen waves at 4 distinct wavevectors, on a superlattice that is at least 17 Å across.", "The LO–TO splitting is from Born charges and ε∞ found by perturbation theory with r²SCAN.", "The optical frequencies at Γ are without the shift of the longitudinal modes.", "The sums over the modes are given whether or not the crystal survives to each temperature, and leave out anharmonicity and thermal expansion.", "An instability between the calculated wavevectors could be missed, as could a weak one to a uniform strain.", "The Debye temperature is that of a Debye spectrum with the same mean frequency, and can lie far from the usual one, which rests on the sound waves.", "The dispersion's lines are in the reciprocal axes of the conventional cell, and run from Γ up to the wave that doubles the primitive cell. A point with * is interpolated, which is least sure for the lowest branches, and can make a real mode imaginary. At ζ = 0 the longitudinal modes have their shift for that direction.", "Wavevectors q are in the reciprocal axes of the conventional cell.", "The values leave out spin–orbit coupling.", "The remaining notes are on the crystal's structure and ground state.", "Without spin–orbit coupling, a narrow gap in r²SCAN+rVV10 of a compound of Sb, Te, Hg or Tl can be too wide as well as too narrow.", "With spin–orbit coupling a gap in r²SCAN+rVV10 is usually too narrow, so it needn't be nearer the real one than the gap without."], "values": {"has_imaginary_modes": false, "highest_frequency_cm-1": 295, "optical_frequencies_at_gamma_cm-1": [47, 47, 49, 60, 60, 66, 66, 66, 66, 70, 71, 72, 72, 77, 81, 83, 83, 84, 85, 94, 94, 95, 95, 99, 100, 100, 105, 106, 109, 115, 122, 122, 127, 136, 136, 137, 137, 138, 139, 143, 154, 154, 156, 180, 185, 239, 239, 240, 240, 276, 278], "highest_longitudinal_frequency_at_gamma_cm-1": 293, "frequencies_at_zone_boundary_cm-1": {"q = (0, 0, 1)": [29, 41, 41, 56, 56, 62, 65, 65, 65, 65, 65, 75, 76, 76, 79, 79, 80, 80, 84, 84, 86, 88, 93, 94, 96, 96, 98, 98, 99, 103, 103, 105, 114, 124, 124, 124, 131, 133, 133, 136, 137, 137, 143, 148, 148, 153, 183, 193, 240, 240, 243, 243, 278, 295], "q = (1/2, 1/2, 0)": [32, 45, 49, 51, 52, 61, 62, 62, 63, 66, 68, 69, 70, 70, 74, 77, 77, 79, 80, 80, 86, 86, 89, 89, 92, 93, 98, 101, 104, 108, 110, 116, 119, 121, 126, 126, 131, 134, 135, 135, 138, 140, 142, 142, 151, 164, 179, 191, 241, 241, 243, 251, 277, 284], "q = (1/2, 0, 1/2)": [34, 34, 50, 50, 54, 54, 64, 64, 65, 65, 70, 70, 71, 71, 74, 74, 78, 78, 82, 82, 87, 87, 91, 91, 95, 95, 101, 101, 102, 102, 111, 111, 115, 115, 119, 119, 131, 131, 139, 139, 145, 145, 148, 148, 156, 156, 184, 184, 241, 241, 245, 245, 281, 281]}, "dispersion_cm-1": {"(ζ, 0, 0)": {"ζ = 0": [0, 0, 0, 47, 47, 49, 60, 66, 66, 66, 67, 68, 70, 71, 72, 75, 77, 81, 83, 83, 84, 85, 94, 94, 95, 96, 99, 100, 104, 105, 106, 109, 115, 122, 127, 133, 136, 136, 137, 138, 139, 143, 148, 154, 156, 156, 180, 185, 239, 239, 240, 252, 276, 278], "ζ = 1/2*": [35, 38, 44, 56, 57, 58, 59, 60, 62, 65, 65, 67, 70, 72, 74, 77, 80, 81, 82, 84, 84, 87, 91, 93, 94, 95, 96, 101, 103, 109, 109, 113, 114, 116, 116, 119, 130, 136, 137, 141, 141, 144, 145, 150, 156, 157, 180, 187, 240, 242, 243, 249, 277, 284], "ζ = 1": [29, 41, 41, 56, 56, 62, 65, 65, 65, 65, 65, 75, 76, 76, 79, 79, 80, 80, 84, 84, 86, 88, 93, 94, 96, 96, 98, 98, 99, 103, 103, 105, 114, 124, 124, 124, 131, 133, 133, 136, 137, 137, 143, 148, 148, 153, 183, 193, 240, 240, 243, 243, 278, 295]}, "(ζ, ζ, 0)": {"ζ = 0": [0, 0, 0, 47, 47, 49, 60, 66, 66, 66, 67, 68, 70, 71, 72, 75, 77, 81, 83, 83, 84, 85, 94, 94, 95, 96, 99, 100, 104, 105, 106, 109, 115, 122, 127, 133, 136, 136, 137, 138, 139, 143, 148, 154, 156, 156, 180, 185, 239, 239, 240, 252, 276, 278], "ζ = 1/4*": [29, 30, 37, 48, 49, 59, 60, 61, 63, 67, 68, 69, 70, 70, 72, 78, 78, 79, 80, 83, 85, 86, 89, 92, 93, 94, 96, 99, 102, 109, 112, 114, 115, 121, 121, 129, 133, 137, 137, 139, 140, 141, 142, 149, 157, 161, 180, 187, 240, 240, 241, 252, 277, 281], "ζ = 1/2": [32, 45, 49, 51, 52, 61, 62, 62, 63, 66, 68, 69, 70, 70, 74, 77, 77, 79, 80, 80, 86, 86, 89, 89, 92, 93, 98, 101, 104, 108, 110, 116, 119, 121, 126, 126, 131, 134, 135, 135, 138, 140, 142, 142, 151, 164, 179, 191, 241, 241, 243, 251, 277, 284]}, "(0, 0, ζ)": {"ζ = 0": [0, 0, 0, 47, 47, 49, 60, 60, 66, 66, 66, 67, 70, 71, 72, 72, 77, 81, 83, 83, 85, 92, 94, 94, 95, 95, 99, 100, 100, 106, 109, 115, 122, 122, 122, 127, 136, 136, 137, 137, 138, 139, 154, 154, 155, 156, 180, 185, 239, 239, 240, 240, 278, 293], "ζ = 1/2*": [26, 26, 38, 39, 59, 59, 60, 60, 63, 67, 67, 70, 70, 73, 76, 77, 79, 79, 82, 83, 89, 90, 90, 90, 98, 98, 98, 100, 100, 100, 104, 114, 120, 122, 122, 128, 133, 133, 133, 136, 141, 141, 148, 149, 149, 154, 185, 188, 239, 239, 242, 242, 278, 294], "ζ = 1": [29, 41, 41, 56, 56, 62, 65, 65, 65, 65, 65, 75, 76, 76, 79, 79, 80, 80, 84, 84, 86, 88, 93, 94, 96, 96, 98, 98, 99, 103, 103, 105, 114, 124, 124, 124, 131, 133, 133, 136, 137, 137, 143, 148, 148, 153, 183, 193, 240, 240, 243, 243, 278, 295]}}, "density_of_states": {"bin_width_cm-1": 20, "percent_of_modes": [0, 4, 7, 22, 17, 13, 11, 11, 0, 3, 0, 1, 7, 2, 2]}, "mean_frequency_cm-1": 116, "mean_frequency_by_element_cm-1": {"Sr": 104, "Sb": 93, "F": 241}, "debye_temperature_of_the_mean_frequency_K": 222, "widest_gap_cm-1": 46, "branch_groups": [{"branches": 46, "range_cm-1": [0, 164], "kinetic_energy_percent": {"Sr": 60, "Sb": 39}}, {"branches": 2, "range_cm-1": [179, 193], "kinetic_energy_percent": {"Sr": 89, "Sb": 11}}, {"branches": 4, "range_cm-1": [239, 252], "kinetic_energy_percent": {"F": 88, "Sr": 11}}, {"branches": 2, "range_cm-1": [276, 295], "kinetic_energy_percent": {"F": 92}}], "zero_point_energy_meV_per_atom": 21.6, "vibrational_free_energy_meV_per_atom": {"50 K": 20, "100 K": 14, "200 K": -14, "298 K": -53, "600 K": -218, "1000 K": -495}, "vibrational_entropy_J_per_K_mol_atoms": {"50 K": 7.3, "100 K": 18.5, "200 K": 33.5, "298 K": 43.0, "600 K": 60.1, "1000 K": 72.8}, "isochoric_heat_capacity_J_per_K_mol_atoms": {"50 K": 12.3, "100 K": 19.6, "200 K": 23.3, "298 K": 24.1, "600 K": 24.7, "1000 K": 24.9}, "isochoric_specific_heat_at_298_K_J_per_g_K": 0.264, "mean_on_site_force_constant_N_per_m": {"Sr": 66, "Sb": 71, "F": 68}, "rms_displacement_along_one_axis_at_298_K_Å": {"Sr": 0.119, "Sb": 0.106, "F": 0.11}, "rms_displacement_along_one_axis_at_0_K_Å": {"Sr": 0.047, "Sb": 0.042, "F": 0.064}, "rms_displacement_by_axis_at_298_K_Å": {"Sr": {"c": 0.121, "perpendicular to c": 0.119}, "Sb": {"c": 0.109, "perpendicular to c": 0.104}, "F": {"c": 0.098, "perpendicular to c": 0.116}}}, "structure": {"cell": {"a": 8.93, "c": 14.608}, "sites": [["Sr", "4c", 0, 0, 0], ["Sr", "16l", 0.1497, 0.6497, 0.1412], ["Sb", "4a", 0, 0, 0.25], ["Sb", "8h", 0.3454, 0.8454, 0], ["F", "4b", 0, 0.5, 0.25]], "relaxed_in": "r²SCAN+rVV10", "starting_structure": "a guess, made by putting other elements into another crystal's structure, and relaxing or resizing it with learned potentials"}, "ground_state": {"method": "r²SCAN+rVV10", "program": "dft", "energy_above_hull_meV_per_atom": 0, "magnetic_order": "none"}, "notes_on_the_results": {"notes": ["The zone's boundary is listed only where a wave doubles the cell. The softest mode there has 93% of its kinetic energy on Sr. Sr moves furthest."]}, "run_times": {"this_property": ["r²SCAN+rVV10 single point, 42 runs: from 13 s (18 atoms, 128 k-points) to 3.4 min (36 atoms, 64 k-points) on 16 vCPUs, summing to 57 min.", "r²SCAN DFPT permittivity and Born charges with their ground state (18 atoms, 75 k-points, further k-points of its own for the field's response): 68 s on 16 vCPUs (AMD EPYC).", "phonopy, phonon spectrum and thermal properties from given force constants (18 atoms): 4 s on 4 vCPUs (AMD EPYC).", "phonopy, phonon density of states from given force constants (18 atoms): 2 s on 4 vCPUs (AMD EPYC).", "phonopy, phonon dispersion from given force constants (18 atoms): 2 s on 4 vCPUs (AMD EPYC).", "Together these used 15 vCPU-hours."]}}